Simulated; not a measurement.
{"formula": "Ra3Sc4O9", "space_group": "R-3m", "property": "band gap", "method": {"name": "HSE06, without phonons or spin–orbit coupling, but for the values that name the coupling", "program": "dft", "known_error": "In our tests on crystals other than halides to which it gave 4 to 6 eV, HSE06 missed 14 measured band gaps by 0.4 eV on average, nearly always too narrow, and 28 edges of absorption by as much, either way."}, "notes": ["The change that spin–orbit coupling makes to the gap is from HSE06 made self-consistent with it.", "Coordinates of k are in the reciprocal axes of the conventional cell.", "The remaining notes are on the crystal's structure and ground state.", "Nearly all the compounds of Ra from which the hull is built are copies of like elements' compounds, so a missing competing phase is likelier than usual."], "values": {"band_gap_eV": 5.12, "gap_type": "indirect", "valence_top_at": "zone-boundary point k = (0, 0, 1.5)", "conduction_bottom_at": "Γ", "least_direct_gap_eV": 5.21, "least_direct_gap_at": "Γ", "band_gap_with_spin_orbit_eV": 4.99, "least_direct_gap_with_spin_orbit_eV": 5.11}, "structure": {"cell": {"a": 5.859, "c": 23.972}, "sites": [["Ra", "3a", 0, 0, 0], ["Ra", "6c", 0, 0, 0.4231], ["Sc", "6c", 0, 0, 0.1578], ["Sc", "6c", 0, 0, 0.2822], ["O", "9e", 0.5, 0, 0], ["O", "18h", 0.1605, 0.8395, 0.7774]], "relaxed_in": "r²SCAN", "starting_structure": "a guess, made by putting other elements into another crystal's structure, with its cell estimated from like compounds, by learned potentials and a fit to DFT's volumes"}, "ground_state": {"method": "r²SCAN", "program": "dft", "energy_above_hull_meV_per_atom": 0, "band_gap_eV": 4.06, "band_gap_with_spin_orbit_eV": 3.97, "magnetic_order": "none"}, "run_times": {"this_property": ["HSE06 single point with band energies, 2 runs (16 atoms, 25 k-points): 16 s (bands at 1 k-point) and 27 s (bands at 4 k-points) on 16 vCPUs (Intel Xeon).", "HSE06+SOC single point with band energies (16 atoms, 25 k-points, bands at 1 k-point): 5.1 min on 32 vCPUs (Intel Xeon).", "Together these used 2.9 vCPU-hours."]}}